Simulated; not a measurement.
{"title": "Ge dissolved in ordered TiTaN₂", "series": ["Ge in conducting nitrides, between the sites", "Ge in conducting nitrides, on a metal's site", "Ge in conducting nitrides, on a non-metal's site", "Guests in ordered TiTaN₂, between the sites", "Guests in ordered TiTaN₂, on the N site", "Guests in ordered TiTaN₂, on the Ta site", "Guests in ordered TiTaN₂, on the Ti site"], "method": "Plane-wave PAW DFT in our DFT code, in a neutral periodic cell of the ideal crystal, of fixed size, at 0 K, with no zero-point energy or spin–orbit coupling. The learned potential PET-OMat-S 1.0 proposed starting structures, and gives none of the values. r²SCAN relaxed them with quicker settings: a 2×2×2 k-mesh, a smearing of 0.2 eV, coarser grids, larger cores for a host's late metals, and plane waves that fade out around 390 eV. r²SCAN's energies are single points at those structures, on a 6×6×6 mesh (interpolated from a coarser one) with that cutoff at 510 eV and a search for lower electronic and magnetic states, and are extrapolated from a smearing of 0.1 eV to none. PBEsol, RPBE and optB86b-vdW gave single points on the coarse mesh, with spin only where r²SCAN has moments and with those structures stretched to each one's own lattice, and take r²SCAN's correction for the mesh. Tantalum has 13 valence electrons.", "definitions": "A solution energy is that of putting one guest atom in the crystal, and is positive where that costs energy. The guest comes from diamond-cubic Ge. A removed host atom joins its own pure element (hexagonal close-packed Ti; body-centred cubic Ta; N₂ gas), so energies for different sites aren't for one equilibrium. A relaxation volume is by how much the defect would swell the crystal at a fixed shape (which the bulk modulus also assumes), from the cell's pressure. The strain energy is roughly what that swelling would take off the solution energy, and hasn't been taken off.", "known_errors": "These solution energies haven't been checked against measurements. In tests, a final mesh 1.6 times as dense moved 9 solution energies by 0.03 eV on average (0.9% of their size, and 0.06 eV at most). Cells of twice the size moved 15 solution energies by 0.05 eV on average (1.4% of their size, and 0.19 eV at most). VASP in our DFT code's place moved 9 solution energies by 0.01 eV on average (0.3% of their size, and 0.03 eV at most).", "host": {"name": "ordered TiTaN₂", "structure": "rock salt with its two metals in the γ-LiFeO₂ order, as a model of the random alloy", "space_group": "I4_1/amd (141)", "r²SCAN lattice constants, Å": [4.319, 4.319, 8.647], "r²SCAN bulk modulus, GPa": 322, "supercell": "128 sites, at least 12.22 Å from their images", "formation energy, eV per atom": {"r²SCAN": -1.5, "PBEsol": -1.53, "RPBE": -1.12, "optB86b-vdW": -1.53}, "r²SCAN mean Bader charges, e": {"Ti": 1.74, "Ta": 2.06, "N": -1.9}}, "sites": {"on the Ti site": {"solution energy, eV": {"against pure Ti": {"r²SCAN": 5.6, "PBEsol": 5.4, "RPBE": 5.19, "optB86b-vdW": 5.44}}, "agreement": "r²SCAN, PBEsol, RPBE and optB86b-vdW put it from 5.19 to 5.60 eV, a spread of 7% of r²SCAN's value.", "in r²SCAN": {"guest's nearest atoms' distances, Å": {"N": [2.05, 2.05, 2.07, 2.07, 2.07, 2.07]}, "guest's Bader charge, e": 1.85, "guest's Bader volume, Å³": 7.8, "guest's moment, μB": 0.0, "relaxation volume, Å³": 2.5, "those distances in the perfect crystal, Å": {"N": [2.14, 2.14, 2.16, 2.16, 2.16, 2.16]}, "guest's distance from the site, Å": 0.0, "largest move of a host atom, Å": 0.11, "strain energy of the fixed cell, eV": 0.01, "atoms around the guest (x y z from it, Å)": "N 0.00 2.05 0.00; N 0.00 -2.05 0.00; N 0.00 0.00 -2.07; N 0.00 0.00 2.07; N -2.07 0.00 0.01; N 2.07 0.00 0.01; Ti 2.19 0.00 -2.21; Ti -2.20 0.00 -2.21; Ti 0.00 2.21 2.20; Ti 0.00 -2.22 2.20; Ta 2.19 2.23 0.02; Ta -2.19 2.23 0.02; Ta -2.19 -2.23 0.02; Ta -2.20 0.00 2.22; Ta 2.19 -2.24 0.02; Ta 2.20 0.00 2.22; Ta 0.00 2.21 -2.22; Ta 0.00 -2.22 -2.22"}}, "on the Ta site": {"solution energy, eV": {"against pure Ta": {"r²SCAN": 3.97, "PBEsol": 3.91, "RPBE": 3.73, "optB86b-vdW": 3.92}}, "agreement": "r²SCAN, PBEsol, RPBE and optB86b-vdW put it from 3.73 to 3.97 eV, a spread of 6% of r²SCAN's value.", "in r²SCAN": {"guest's nearest atoms' distances, Å": {"N": [2.03, 2.03, 2.08, 2.09, 2.1, 2.1]}, "guest's Bader charge, e": 1.85, "guest's Bader volume, Å³": 7.9, "guest's moment, μB": 0.0, "relaxation volume, Å³": -0.2, "those distances in the perfect crystal, Å": {"N": [2.16, 2.16, 2.16, 2.16, 2.19, 2.19]}, "guest's distance from the site, Å": 0.01, "largest move of a host atom, Å": 0.13, "strain energy of the fixed cell, eV": 0.0, "atoms around the guest (x y z from it, Å)": "N 0.00 2.03 0.01; N 0.00 -2.03 0.01; N 0.00 0.00 -2.08; N 0.00 0.00 2.09; N -2.10 0.00 0.00; N 2.10 0.00 0.00; Ti 0.00 -2.25 -2.12; Ti 0.01 2.25 -2.12; Ti 2.15 2.22 0.00; Ti -2.16 2.21 0.01; Ti 2.16 -2.22 0.01; Ti -2.16 -2.22 0.01; Ti 2.18 0.00 2.21; Ti -2.19 0.00 2.20; Ta 0.00 -2.21 2.18; Ta 0.00 2.21 2.18; Ta 2.19 -0.01 -2.20; Ta -2.19 0.00 -2.20"}}, "on the N site": {"solution energy, eV": {"against pure N": {"r²SCAN": 6.42, "PBEsol": 6.71, "RPBE": 5.76, "optB86b-vdW": 6.59}}, "agreement": "r²SCAN, PBEsol, RPBE and optB86b-vdW put it from 5.76 to 6.71 eV, a spread of 15% of r²SCAN's value.", "in r²SCAN": {"guest's nearest atoms' distances, Å": {"Ti": [2.33, 2.36, 2.37], "Ta": [2.39, 2.4, 2.43], "N": [2.94, 2.99, 3.0, 3.03, 3.03]}, "guest's Bader charge, e": -1.31, "guest's Bader volume, Å³": 16.6, "guest's moment, μB": 0.0, "relaxation volume, Å³": 15.7, "those distances in the perfect crystal, Å": {"Ti": [2.14, 2.16, 2.16], "Ta": [2.16, 2.16, 2.19]}, "guest's distance from the site, Å": 0.12, "largest move of a host atom, Å": 0.32, "strain energy of the fixed cell, eV": 0.19, "atoms around the guest (x y z from it, Å)": "Ti 0.01 -0.21 2.32; Ti 0.00 2.35 -0.24; Ti 0.02 -2.37 -0.19; Ta -2.38 -0.14 -0.24; Ta 2.38 -0.09 -0.25; Ta 0.00 -0.08 -2.43; N 0.01 2.10 2.05; N -2.19 -0.03 2.05; N 2.20 -0.06 2.04; N -2.18 2.10 -0.13; N -0.02 -2.28 1.99; N 2.19 2.11 -0.13; N 2.20 -2.24 -0.12; N 0.01 2.12 -2.32; N -2.17 -2.27 -0.12; N 2.15 -0.04 -2.37; N -2.15 -0.05 -2.38; N 0.01 -2.28 -2.27"}}, "added, as an interstitial": {"solution energy, eV": {"r²SCAN": 8.97, "PBEsol": 9.56, "RPBE": 8.79, "optB86b-vdW": 9.27}, "agreement": "r²SCAN, PBEsol, RPBE and optB86b-vdW put it from 8.79 to 9.56 eV, a spread of 9% of r²SCAN's value.", "in r²SCAN": {"form": "The guest is on a site of N, 0.07 Å from its centre. Empty or shared site: N (3.0 Å from the guest). An atom of N lies off the sites, 1.82 Å from the guest. An atom of N (3.9 Å from the guest) lies off the sites, 1.83 Å from an atom of Ti.", "guest's nearest atoms' distances, Å": {"N": [1.82]}, "guest's Bader charge, e": -0.59, "guest's Bader volume, Å³": 14.5, "guest's moment, μB": 0.0, "relaxation volume, Å³": 26.4, "atoms around the guest (x y z from it, Å)": "N 0.00 -1.34 1.23; Ti -0.01 2.38 -0.09; Ta 0.00 -0.10 -2.42; Ta 2.42 -0.01 -0.27; Ti 0.01 0.18 2.43; Ta -2.42 -0.02 -0.27; Ti 0.00 -2.49 -0.33; N 2.21 0.00 2.05; N -2.21 0.02 2.06; N -0.01 2.09 -2.19; N 0.00 2.21 2.10; N -2.19 2.13 -0.08; N 2.19 2.13 -0.09; N -2.20 -2.16 -0.18; N 2.20 -2.17 -0.16; N 2.15 -0.02 -2.36; N -2.14 -0.03 -2.37; N 0.00 -2.27 -2.32; Ta -1.82 -2.14 2.00; Ta 1.83 -2.15 2.01", "strain energy of the fixed cell, eV": 0.54}}}, "run_times": ["r²SCAN relaxation of the perfect supercell, in our DFT code (128 atoms): 82 s on 16 vCPUs (AMD EPYC).", "r²SCAN single points at the full cutoff, on the fine mesh with a search for lower electronic states, and on the coarse mesh, in our DFT code (128 atoms): 733 s on 32 vCPUs (AMD EPYC).", "single points in PBEsol, RPBE, optB86b-vdW, in our DFT code (128 atoms): 118 s on 8 vCPUs (AMD EPYC).", "relaxations of a reference crystal or molecule in each functional, in our DFT code, 10 runs (1 to 8 atoms): 5 to 110 s each on 8 vCPUs (AMD EPYC).", "a search for single sites' forms with the learned potential PET-OMat-S 1.0, which only proposes structures, 3 runs (128 atoms): 80 to 102 s each on 4 vCPUs (AMD EPYC).", "r²SCAN relaxations of one site, in our DFT code, 3 runs (128 atoms): 114 to 293 s each on 8 vCPUs (AMD EPYC 9755).", "r²SCAN single points at the full cutoff, on the fine mesh with a search for lower electronic states, and on the coarse mesh, in our DFT code, 9 runs (128 to 129 atoms): 43 to 55 s each on one H100.", "single points in PBEsol, RPBE, optB86b-vdW, in our DFT code, 4 runs (128 to 129 atoms): 10 to 45 s each on one H100.", "a search for forms and paths with the learned potential PET-OMat-S 1.0, which only proposes structures (129 atoms): 1,819 s on 8 vCPUs (AMD EPYC).", "a stretch of the search for the lowest path, which is many r²SCAN relaxations and elastic bands, in our DFT code (129 atoms): 857 s on one H100."]}